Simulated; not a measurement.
{"material": "P-4m2 InGaAs₂(100) [zincblende (110)] on Fm-3m LaAs(100)", "family": "junctions of semiconductors and insulators", "design": {"substrate": "LaAs", "film": "InGaAs2", "fit": 1}, "method": "Our DFT code. r²SCAN+rVV10 with PAW at 480 eV and a dipole correction, on two stoichiometric slabs that meet at one interface, in vacuum. A metal's slab is about 12 Å thick, and another's about 18 to 22 Å, or less in the densest crystals. The learned potential PET-MAD, with D3, thins the strained film, relaxes each slab's far face, and searches the placings of a few stored endings. It moves a magnetic metal, and some other magnets, only as a whole, and those thin as a usual metal does. For up to three pairs of endings, DFT then relaxes up to 6 Å on each side of the interface, with the rest of the film rigid, and the same atoms of each slab alone. The values are those of the pair with the highest work of separation less the cost of its two cuts, which is the potential's less what the bare slabs gain in DFT. Band edges are the unstrained bulk crystals' in HSE06, plus spin–orbit shifts from r²SCAN in VASP where an element is as heavy as Cu (in a magnet, only with Se, Br, Te or I). They are lined up by the atoms' potentials in each slab's middle, and followed to the interface along any field there. Where a metal's carriers enter r²SCAN's own bands, they are read just behind the relaxed atoms. The crystals were relaxed once beforehand in VASP's r²SCAN+rVV10, and PET-MAD ranked their faces.", "check_against_measurements": {"summary": "The valence offsets were compared with published measurements on 103 pairs, whatever face was measured, and the conduction offsets on 40, many of them derived from measured gaps. They were 0.91 and 0.93 eV off (root mean square). Half of the valence offsets were within 0.38 eV, but 19 missed by over 1 eV, and the worst by 3.9 eV. Sorted afterwards, those with a face that is said to be made neutral by a partly filled plane, or with a warning of a field, did no better than predicting no change, and those with a gap of over 6 eV were about 1.2 eV off. The work and the dipole are unchecked. About a fifth of the library was added after this comparison: most of its magnets, ordered alloys and semimetals, every crystal of over 24 atoms, and those with Pr, Nd or a noble gas.", "properties": {"valence offset": {"bar": "missed, with a mean error in a change of 0.92 eV, against a bar of 0.35 and 1.76 for predicting no change", "least_change_taken_as_resolved": "0.95 eV"}, "conduction offset": {"bar": "missed, with a mean error in a change of 0.70 eV, against a bar of 0.35 and 1.42 for predicting no change", "least_change_taken_as_resolved": "0.95 eV"}}}, "known_limit": "Our DFT code often warns that a k-mesh, which is shifted off Γ, lacks the crystal's symmetry. For 107 bulk crystals with that warning, the HSE06 gaps were within 0.1 eV of VASP's. Its effect on the slabs is untested.", "no_result": "LaAs has no gap in HSE06 with spin–orbit coupling.", "run_times": ["structure search with the learned potential PET-MAD and D3 (136 atoms): 283 s on 16 vCPUs (AMD EPYC).", "r²SCAN+rVV10 potentials and edges of a bulk crystal in our DFT code, 2 runs (2 to 4 atoms): 5 to 6 s each on 16 vCPUs (AMD EPYC).", "HSE06 band edges of a bulk crystal in our DFT code, 2 runs (2 to 4 atoms): 5 to 7 s each on 16 vCPUs (AMD EPYC)."]}